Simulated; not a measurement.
{"formula": "Cs2Zn2Si8O19", "space_group": "C2", "property": "effective masses", "method": {"name": "r²SCAN without spin–orbit coupling or phonons, as the bare bands' conductivity masses, averaged over each edge's carriers at 300 K", "program": "The DFT code and BoltzTraP2 26.3.1", "known_error": "We have no test on bands as narrow as its holes', whose masses depend strongly on the functional, and whose real carriers often hop as small polarons, while in our tests the electrons' masses of 12 semiconductors were 8% off HSE06's."}, "notes": ["A carrier's mass is the harmonic mean over directions.", "The distance to the next band is the least at one k-point, among the states within 0.1 eV of the edge.", "Values are capped at 50 mₑ. A heavier mass is only rough, and the interpolation's noise can make it far too light.", "Coordinates of k are in the reciprocal axes of the conventional cell.", "The remaining notes are on the crystal's structure and ground state.", "The gap in r²SCAN is typically 20 to 30% too narrow, by our tests."], "values": {"electron_mass_mₑ": 0.52, "electron_masses_by_direction_mₑ": {"at 4° from a": 0.49, "along b": 0.5, "at 4° from the normal to the ab plane": 0.59}, "electron_density_of_states_mass_mₑ": 0.51, "effective_density_of_conduction_states_at_300_K_per_cm3": 9.2e+18, "conduction_bottom_at": "Γ", "distance_to_the_next_conduction_band_eV": 1.32, "hole_mass_mₑ": 8.7, "hole_masses_by_direction_mₑ": {"along b": 3.7, "along a": 15, "normal to the ab plane": "over 50"}, "hole_density_of_states_mass_mₑ": 11, "effective_density_of_valence_states_at_300_K_per_cm3": 8.6e+20, "valence_top_at": "near k = (1, 0.38, −0.5)", "distance_to_the_next_valence_band_eV": 0.0}, "structure": {"cell": {"a": 13.953, "b": 5.199, "c": 12.591, "beta": 107.25}, "sites": [["Cs", "4c", 0.1345, 0, 0.1523], ["Zn", "4c", 0.2015, 0.0065, 0.9093], ["Si", "4c", 0.0036, 0.663, 0.3324], ["Si", "4c", 0.0742, 0.5078, 0.9225], ["Si", "4c", 0.1298, 0.169, 0.4306], ["Si", "4c", 0.1949, 0.9044, 0.6521], ["O", "2a", 0, 0.5737, 0], ["O", "4c", 0.0164, 0.6347, 0.8005], ["O", "4c", 0.0503, 0.3997, 0.3929], ["O", "4c", 0.0814, 0.9008, 0.3723], ["O", "4c", 0.0882, 0.2054, 0.9158], ["O", "4c", 0.0978, 0.7194, 0.637], ["O", "4c", 0.1623, 0.1407, 0.5638], ["O", "4c", 0.1809, 0.6599, 0.9705], ["O", "4c", 0.2255, 0.2264, 0.3875], ["O", "4c", 0.2411, 0.9991, 0.7767]], "relaxed_in": "r²SCAN", "starting_structure": "a guess, made by putting other elements into another crystal's structure, and relaxing or resizing it with learned potentials"}, "ground_state": {"method": "r²SCAN", "program": "dft", "energy_above_hull_meV_per_atom": 9, "magnetic_order": "none"}, "notes_on_the_results": {"notes": ["Holes, whose edge lies at a point near k = (1, 0.38, −0.5): 3.69 mₑ along b, 14.7 along a and 250 normal to the ab plane, with a harmonic mean of 8.75. Their density-of-states mass, with all bands and valleys, is 10.6 mₑ. At the edge's own wavevector, the next band lies 0.09 eV lower. Among the states within 0.1 eV of the edge, that vertical distance falls to zero."]}, "run_times": {"this_property": ["r²SCAN single point with band energies, 5 runs (31 atoms, 24 k-points): from 15 s (bands at 39 k-points) to 95 s (bands at 320 k-points) on 16 vCPUs (Intel Xeon), summing to 5.6 min.", "r²SCAN single point with band energies (31 atoms, 24 k-points, bands at 1 k-point): 30 s on 4 vCPUs (Intel Xeon).", "BoltzTraP2, band interpolation and Boltzmann transport (31 atoms, 6 bands, 419 irreducible k-points): 3 s on 4 vCPUs (AMD EPYC).", "Together these used 92 vCPU-minutes."]}}